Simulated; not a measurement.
{"series": "Wet etching by water, helped by NH₃, with 3 further water molecules: Si–OSiH₃, with F or OSiH₃ on the centre", "what_changes": "the number of OSiH₃ groups on the centre", "about": "These values are gathered from the members' own records, and the series may have further members that aren't given here. A pair of members is compared in the methods that have both. The methods disagree on it if two put it in opposite orders, each by more than any stated margin, and it's otherwise too close to tell if one is within that margin. Signs are counted likewise. A percentage is null where the mean size is within the margin. Agreement between methods doesn't show that they're right.", "quantities": [{"quantity": "the free-energy barrier at 25 °C, in kJ/mol, as the largest rise from the separate reactants, their complex or an intermediate", "methods_and_checks": ["Each cluster is a free molecule, whose name gives the bond that breaks after a dash, or as atoms 1 and 2 of its SMILES, and one step's rate isn't a film's etch rate. The functionals' values are def2-TZVPD single points by PySCF 2.15.1, in SMD water unless another continuum is named, on B3LYP-D4's structures, which a learned potential proposed, and with B3LYP-D4's vibrations. Any CCSD(T) is Psi4 1.11's DLPNO, with MP2's correction to the basis limit and ωB97M-V's solvation. The separate reactants are the cluster alone, and the etchant with its waters, each at 1 mol/L but for water, which is pure. Every method's barrier is along the path whose top is the lowest found by ωB97M-V, though it may start from a minimum beside that path, and every method's highest free energy is on that same path, which needn't be the lowest by the other methods. These calculations missed their check against measurements. ωB97M-V's barriers are 13 kJ/mol (17%) off on average for molecules in water, and order 49 of 53 clearly different pairs rightly, but its differences are about as far off as the measured ones are large. Against films' etch rates it's 27 kJ/mol (30%) off for Si, Ge and their compounds, and 44 (54%) too low for metals' oxides. It orders only 24 of 35 clear pairs of films rightly, and wrongly makes nitride faster than silica in dilute HF, and Ge slower than Si in H₂O₂.", "Water's own path also runs in such a bath, so a barrier above water's doesn't mean that this etchant slows the step."], "members": [{"member": "SiF₃–OSiH₃", "note": "Associative.", "PBE0-D3(BJ)": 57.6, "r²SCAN-D4": 45.1, "LC-ωPBE-D3(BJ)": 53.2, "CCSD(T)": 74.1, "ωB97M-V in C-PCM": 69.2}, {"member": "Si(OSiH₃)F₂–OSiH₃", "note": "Associative.", "ωB97M-V": 58.9, "PBE0-D3(BJ)": 54.5, "r²SCAN-D4": 51.9, "LC-ωPBE-D3(BJ)": 58.4, "ωB97M-V in C-PCM": 58.6}, {"member": "Si(OSiH₃)₂F–OSiH₃", "note": "Associative.", "ωB97M-V": 54.8, "PBE0-D3(BJ)": 61.1, "ωB97M-V in C-PCM": 60.1}, {"member": "Si(OSiH₃)₃–OSiH₃", "note": "Associative.", "ωB97M-V": 69.4, "PBE0-D3(BJ)": 71.7, "r²SCAN-D4": 67.5, "LC-ωPBE-D3(BJ)": 67.8, "ωB97M-V in C-PCM": 76.3}]}, {"quantity": "the path's highest free energy above the separate reactants at 25 °C, in kJ/mol", "methods_and_checks": ["Each cluster is a free molecule, whose name gives the bond that breaks after a dash, or as atoms 1 and 2 of its SMILES, and one step's rate isn't a film's etch rate. The functionals' values are def2-TZVPD single points by PySCF 2.15.1, in SMD water unless another continuum is named, on B3LYP-D4's structures, which a learned potential proposed, and with B3LYP-D4's vibrations. Any CCSD(T) is Psi4 1.11's DLPNO, with MP2's correction to the basis limit and ωB97M-V's solvation. The separate reactants are the cluster alone, and the etchant with its waters, each at 1 mol/L but for water, which is pure. Every method's barrier is along the path whose top is the lowest found by ωB97M-V, though it may start from a minimum beside that path, and every method's highest free energy is on that same path, which needn't be the lowest by the other methods. These calculations missed their check against measurements. ωB97M-V's barriers are 13 kJ/mol (17%) off on average for molecules in water, and order 49 of 53 clearly different pairs rightly, but its differences are about as far off as the measured ones are large. Against films' etch rates it's 27 kJ/mol (30%) off for Si, Ge and their compounds, and 44 (54%) too low for metals' oxides. It orders only 24 of 35 clear pairs of films rightly, and wrongly makes nitride faster than silica in dilute HF, and Ge slower than Si in H₂O₂.", "Water's own path also runs in such a bath, so a barrier above water's doesn't mean that this etchant slows the step."], "members": [{"member": "SiF₃–OSiH₃", "ωB97M-V": 28.9, "PBE0-D3(BJ)": 32.2, "r²SCAN-D4": 26.0, "LC-ωPBE-D3(BJ)": 32.4, "CCSD(T)": 47.9, "ωB97M-V in C-PCM": 36.7}, {"member": "Si(OSiH₃)F₂–OSiH₃", "ωB97M-V": 42.9, "PBE0-D3(BJ)": 42.7, "r²SCAN-D4": 35.9, "LC-ωPBE-D3(BJ)": 43.2, "ωB97M-V in C-PCM": 50.1}, {"member": "Si(OSiH₃)₂F–OSiH₃", "ωB97M-V": 54.8, "PBE0-D3(BJ)": 61.1, "ωB97M-V in C-PCM": 60.1}, {"member": "Si(OSiH₃)₃–OSiH₃", "ωB97M-V": 69.4, "PBE0-D3(BJ)": 71.7, "r²SCAN-D4": 67.5, "LC-ωPBE-D3(BJ)": 67.8, "ωB97M-V in C-PCM": 76.3}]}]}